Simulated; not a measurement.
{"material": "P4₂/mnm ZnF₂(100) on P4₁2₁2 TeO₂(101)", "family": "junctions of semiconductors and insulators", "design": {"substrate": "TeO2", "film": "ZnF2", "fit": 1}, "method": "One abrupt interface between two stoichiometric slabs in vacuum, at 0 K, with the film strained to the substrate. Indices are on the axes of each space group's standard setting. Each crystal was relaxed beforehand in r²SCAN+rVV10 in VASP. The learned potential PET-MAD ranked its faces and endings, and with D3 chose the arrangement, and but for magnetic metals and some other magnets set the film's thinning and inner displacements and each slab's far face, which DFT holds as they are. r²SCAN+rVV10 in our DFT code (PAW, 480 eV, dipole correction) relaxed up to 6 Å on each side of the interface, and the same atoms of each slab alone, for up to three pairs of endings. The values are those of the pair with the highest work of separation less the cost of its two cuts, which is the potential's less what the bare slabs gain in DFT. Band edges are those of the unstrained bulk crystals in HSE06, plus any spin–orbit shift from r²SCAN in VASP, lined up by the atoms' potentials in each slab's middle, and followed to the interface along any field there.", "check_against_measurements": {"summary": "The valence offsets were compared with published measurements on 103 pairs, whatever face was measured, and the conduction offsets on 40, many of them derived from measured gaps. They were 0.91 and 0.93 eV off (root mean square). Half of the valence offsets were within 0.38 eV, but 19 missed by over 1 eV, and the worst by 3.9 eV. Sorted afterwards, those with a face that is said to be made neutral by a partly filled plane, or with a warning of a field, did no better than predicting no change, and those with a gap of over 6 eV were about 1.2 eV off. The work and the dipole are unchecked. About a fifth of the library was added after this comparison: most of its magnets, ordered alloys and semimetals, every crystal of over 24 atoms, and those with Pr, Nd or a noble gas.", "properties": {"valence offset": {"bar": "missed, with a mean error in a change of 0.92 eV, against a bar of 0.35 and 1.76 for predicting no change", "least_change_taken_as_resolved": "0.95 eV"}, "conduction offset": {"bar": "missed, with a mean error in a change of 0.70 eV, against a bar of 0.35 and 1.42 for predicting no change", "least_change_taken_as_resolved": "0.95 eV"}}}, "warnings": ["Nothing tests how far the two crystals would react in time, or whether this interface could be grown. Other faces, endings or oxygen contents can give very different values."], "substrate": {"formula": "TeO2", "space_group": "P4_12_12", "lattice_lengths_A": [4.776, 4.776, 7.6], "face": "(101)", "cells_in_the_ending": 1, "outer_planes_before_relaxing": "TeO₂, TeO at 0.9 Å, O at 1.2 Å, TeO at 1.7 Å", "on_the_relaxed_bare_face": "each element's outermost atom lies at a depth of 0.0 Å for O and 0.1 Å for Te", "hse06_gap_eV": 4.13, "r2scan_rvv10_gap_without_spin_orbit_coupling_eV": 3.46, "spin_orbit_coupling_included": true, "bare_ionisation_energy_eV": 7.07, "bare_electron_affinity_eV": 2.94}, "film": {"formula": "ZnF2", "space_group": "P4_2/mnm", "lattice_lengths_A": [4.683, 4.683, 3.132], "face": "(100)", "cells_in_the_ending": 1, "outer_planes_before_relaxing": "F, Zn at 0.9 Å, F at 1.8 Å, F at 2.3 Å", "on_the_relaxed_bare_face": "each element's outermost atom lies at a depth of 0.0 Å for F and 1.0 Å for Zn", "note": "The lattice lengths are the unstrained crystal's, and the bare levels the strained film's.", "hse06_gap_eV": 6.15, "r2scan_rvv10_gap_without_spin_orbit_coupling_eV": 4.2, "spin_orbit_coupling_included": true, "bare_ionisation_energy_eV": 10.73, "bare_electron_affinity_eV": 4.58}, "fit": "3 cells of ZnF₂(100) on 1 of TeO₂(101), with [010] along [010], in 42.9 Å² and 132 atoms; the film is strained by +2.0% and −4.5% in the plane and +1.7% along its normal", "values": {"valence_offset_eV": -2.6, "conduction_offset_eV": -0.57, "work_of_separation_J_per_m2": 0.5, "shortest_distance_across_A": 2.0, "interface_dipole_eV": 1.06, "alignment": "staggered (type II), with the lower conduction edge in ZnF₂ and the higher valence edge in TeO₂"}, "standard_errors": {}, "definitions": {"valence_offset_eV": "The film's valence edge less the substrate's.", "conduction_offset_eV": "The film's conduction edge less the substrate's.", "work_of_separation_J_per_m2": "The energy to part the interface into two relaxed slabs, with the film still strained.", "shortest_distance_across_A": "The shortest distance between an atom of the substrate and one of the film.", "interface_dipole_eV": "How far joining raises the film's levels against the substrate's, from where a common vacuum level puts them."}, "search": ["the learned potential PET-MAD, with D3's dispersion, relaxed 32 placings, and has a work of separation of 0.56 J/m² for this one", "TeO₂ ends, before relaxing and in one cell of its face, in TeO₂, TeO at 0.9 Å, O at 1.2 Å, TeO at 1.7 Å", "ZnF₂ ends, before relaxing and in one cell of its face, in F, Zn at 0.9 Å, F at 1.8 Å, F at 2.3 Å"], "other_endings": [], "bonding": "shortest distance across 2.00 Å (Zn–O, the film's atom first); contacts within 1.17 times their covalent radii and 0.7 Å of both atoms' shortest: Zn–O 2.3 per nm² at 2.00 Å", "structure": {"cell_A": [[4.776, 0.0, 0.0], [0.0, 8.976, 0.0], [0.0, 0.0, 53.76]], "symbols": "Te O O O Te O O Te O O O Te Te O O O Te O O Te O O O Te Te O O O Te O O Te O O O Te Te O O O Te O O Te O O O Te Te O O O Te O O Te O O O Te F Zn F F Zn F F Zn F F Zn F F Zn F F Zn F F Zn F F Zn F F Zn F F Zn F F Zn F F Zn F F Zn F F Zn F F Zn F F Zn F F Zn F F Zn F F Zn F F Zn F F Zn F F Zn F F Zn F F Zn F", "substrate_atoms": 60, "positions_from_the_learned_potential_A": [[4.73, 7.47, 7.52], [0.72, 5.41, 7.66], [3.87, 0.23, 7.42], [4.03, 2.97, 7.92], [2.68, 1.7, 8.25], [3.37, 6.71, 8.6], [1.03, 8.15, 9.01], [0.17, 4.39, 9.14], [1.56, 3.12, 9.4], [1.62, 5.57, 10.29], [3.11, 1.05, 9.99], [2.27, 7.32, 10.28], [4.69, 1.4, 11.43], [0.66, 7.74, 11.59], [4.13, 3.18, 11.64], [3.63, 5.8, 12.15], [2.5, 4.29, 12.45], [3.54, 0.51, 12.66], [1.16, 1.86, 13.07], [0.11, 7.05, 13.28], [1.23, 5.57, 13.57], [1.73, 8.14, 14.09], [3.04, 3.69, 14.15], [2.28, 0.96, 14.29], [4.67, 3.95, 15.48], [0.66, 1.22, 15.62], [4.12, 5.74, 15.69], [3.62, 8.32, 16.21], [2.5, 6.83, 16.5], [3.54, 3.05, 16.7], [1.16, 4.4, 17.12], [0.11, 0.62, 17.32], [1.23, 8.11, 17.61], [1.73, 1.71, 18.13], [3.04, 6.23, 18.2], [2.28, 3.5, 18.33], [4.67, 6.49, 19.53], [0.66, 3.76, 19.66], [4.12, 8.29, 19.73], [3.62, 1.88, 20.25], [2.5, 0.4, 20.54], [3.54, 5.59, 20.74], [1.16, 6.94, 21.16], [0.13, 3.18, 21.41], [1.24, 1.66, 21.69], [1.75, 4.26, 22.19], [3.03, 8.64, 22.21], [2.28, 6.08, 22.4], [4.69, 0.13, 23.53], [0.68, 6.46, 23.71], [3.93, 1.82, 23.55], [4.34, 4.12, 24.46], [2.72, 3.16, 24.76], [3.56, 8.3, 24.9], [1.2, 0.85, 25.01], [0.35, 5.77, 25.47], [2.04, 4.89, 25.61], [1.4, 7.34, 26.31], [3.12, 2.33, 26.41], [2.3, 8.96, 26.28], [2.26, 8.53, 46.34], [1.66, 1.05, 45.31], [0.57, 8.53, 44.43], [3.02, 1.05, 43.82], [4.02, 8.53, 42.92], [0.2, 1.05, 41.98], [2.59, 8.53, 41.48], [1.63, 1.05, 40.53], [0.71, 8.54, 39.56], [3.09, 1.06, 39.12], [4.02, 8.53, 38.15], [0.17, 1.05, 37.18], [2.56, 8.53, 36.75], [1.63, 1.05, 35.77], [0.71, 8.54, 34.8], [3.09, 1.06, 34.36], [4.02, 8.53, 33.39], [0.15, 1.06, 32.35], [2.55, 8.63, 32.02], [1.63, 1.12, 30.95], [0.89, 8.47, 30.04], [3.02, 1.12, 29.37], [4.09, 8.54, 28.93], [0.27, 0.82, 27.72], [2.26, 2.55, 46.34], [1.66, 4.04, 45.31], [0.57, 2.55, 44.43], [3.02, 4.04, 43.82], [4.02, 2.55, 42.92], [0.2, 4.04, 41.98], [2.59, 2.55, 41.48], [1.63, 4.05, 40.53], [0.71, 2.55, 39.56], [3.09, 4.05, 39.12], [4.02, 2.55, 38.15], [0.17, 4.04, 37.18], [2.56, 2.54, 36.75], [1.63, 4.05, 35.77], [0.71, 2.55, 34.8], [3.09, 4.05, 34.36], [4.02, 2.55, 33.39], [0.15, 4.04, 32.36], [2.57, 2.56, 31.91], [1.58, 4.0, 30.92], [0.62, 2.54, 29.9], [2.98, 3.95, 29.4], [4.08, 2.55, 28.18], [0.06, 4.29, 27.64], [2.26, 5.54, 46.34], [1.66, 7.03, 45.31], [0.57, 5.54, 44.43], [3.02, 7.04, 43.82], [4.02, 5.54, 42.92], [0.2, 7.04, 41.98], [2.59, 5.54, 41.48], [1.63, 7.04, 40.53], [0.71, 5.55, 39.56], [3.09, 7.04, 39.12], [4.02, 5.54, 38.15], [0.17, 7.03, 37.18], [2.56, 5.54, 36.75], [1.63, 7.04, 35.77], [0.71, 5.55, 34.8], [3.09, 7.04, 34.36], [4.02, 5.54, 33.39], [0.14, 7.03, 32.41], [2.54, 5.42, 32.0], [1.69, 7.02, 31.21], [0.82, 5.61, 30.0], [3.28, 7.05, 30.01], [3.95, 5.54, 28.87], [3.89, 7.08, 27.66]], "relaxed_positions_A": [[4.73, 7.47, 7.52], [0.72, 5.41, 7.66], [3.87, 0.23, 7.42], [4.03, 2.97, 7.92], [2.68, 1.7, 8.25], [3.37, 6.71, 8.6], [1.03, 8.15, 9.01], [0.17, 4.39, 9.14], [1.56, 3.12, 9.4], [1.62, 5.57, 10.29], [3.11, 1.05, 9.99], [2.27, 7.32, 10.28], [4.69, 1.4, 11.43], [0.66, 7.74, 11.59], [4.13, 3.18, 11.64], [3.63, 5.8, 12.15], [2.5, 4.29, 12.45], [3.54, 0.51, 12.66], [1.16, 1.86, 13.07], [0.11, 7.05, 13.28], [1.23, 5.57, 13.57], [1.73, 8.14, 14.09], [3.04, 3.69, 14.15], [2.28, 0.96, 14.29], [4.67, 3.95, 15.48], [0.66, 1.22, 15.62], [4.12, 5.74, 15.69], [3.62, 8.32, 16.21], [2.5, 6.83, 16.5], [3.54, 3.05, 16.7], [1.16, 4.4, 17.12], [0.11, 0.62, 17.32], [1.23, 8.11, 17.61], [1.73, 1.71, 18.13], [3.04, 6.23, 18.2], [2.28, 3.5, 18.33], [4.67, 6.49, 19.53], [0.66, 3.76, 19.66], [4.12, 8.29, 19.73], [3.62, 1.88, 20.25], [2.5, 0.4, 20.54], [3.54, 5.59, 20.74], [1.16, 6.94, 21.16], [0.13, 3.17, 21.39], [1.24, 1.66, 21.69], [1.75, 4.26, 22.2], [3.03, 8.66, 22.22], [2.29, 6.07, 22.37], [4.68, 0.1, 23.5], [0.69, 6.46, 23.72], [3.94, 1.79, 23.59], [4.3, 4.14, 24.44], [2.71, 3.14, 24.75], [3.57, 8.25, 24.87], [1.19, 0.78, 25.02], [0.34, 5.74, 25.45], [2.0, 4.84, 25.64], [1.43, 7.28, 26.34], [3.11, 2.33, 26.4], [2.33, 8.9, 26.25], [2.24, 8.53, 46.35], [1.64, 1.05, 45.32], [0.55, 8.53, 44.44], [3.0, 1.05, 43.84], [4.0, 8.53, 42.93], [0.18, 1.05, 41.99], [2.57, 8.53, 41.49], [1.61, 1.05, 40.55], [0.69, 8.54, 39.57], [3.07, 1.06, 39.14], [4.0, 8.53, 38.16], [0.15, 1.05, 37.19], [2.54, 8.53, 36.76], [1.61, 1.05, 35.78], [0.69, 8.54, 34.81], [3.07, 1.06, 34.37], [4.0, 8.53, 33.4], [0.15, 1.06, 32.41], [2.53, 8.63, 32.05], [1.62, 1.12, 30.95], [0.83, 8.47, 30.1], [2.98, 1.12, 29.41], [4.07, 8.55, 28.92], [0.27, 0.85, 27.79], [2.24, 2.55, 46.35], [1.64, 4.04, 45.32], [0.55, 2.55, 44.44], [3.0, 4.05, 43.84], [4.0, 2.55, 42.93], [0.18, 4.04, 41.99], [2.57, 2.55, 41.49], [1.61, 4.05, 40.55], [0.69, 2.55, 39.57], [3.07, 4.05, 39.14], [4.0, 2.55, 38.16], [0.15, 4.04, 37.19], [2.54, 2.54, 36.76], [1.61, 4.05, 35.78], [0.69, 2.55, 34.81], [3.07, 4.05, 34.37], [4.0, 2.55, 33.4], [0.15, 4.04, 32.41], [2.55, 2.56, 31.94], [1.57, 3.99, 30.93], [0.58, 2.54, 29.98], [2.94, 3.96, 29.42], [4.03, 2.54, 28.16], [0.08, 4.26, 27.71], [2.24, 5.54, 46.35], [1.64, 7.04, 45.32], [0.55, 5.54, 44.44], [3.0, 7.04, 43.84], [4.0, 5.54, 42.93], [0.18, 7.04, 41.99], [2.57, 5.54, 41.49], [1.61, 7.04, 40.55], [0.69, 5.55, 39.57], [3.07, 7.04, 39.14], [4.0, 5.54, 38.16], [0.15, 7.03, 37.19], [2.54, 5.54, 36.76], [1.61, 7.04, 35.78], [0.69, 5.55, 34.81], [3.07, 7.04, 34.37], [4.0, 5.54, 33.4], [0.14, 7.04, 32.46], [2.52, 5.43, 32.04], [1.67, 7.02, 31.21], [0.77, 5.61, 30.06], [3.24, 7.05, 30.02], [3.94, 5.53, 28.87], [3.91, 7.07, 27.69]], "largest_force_eV_per_A": 0.093}, "run_times": ["structure search with the learned potential PET-MAD and D3 (132 atoms): 516 s on 16 vCPUs (AMD EPYC).", "r²SCAN+rVV10 potentials and edges of a bulk crystal in our DFT code, 2 runs (6 to 12 atoms): 5 s each on 16 vCPUs (AMD EPYC).", "HSE06 band edges of a bulk crystal in our DFT code, 2 runs (6 to 12 atoms): 7 to 10 s each on 16 vCPUs (AMD EPYC).", "r²SCAN+rVV10 relaxation of a slab in our DFT code, 3 runs (60 to 132 atoms): 36 to 453 s each on 16 vCPUs (AMD EPYC).", "r²SCAN+rVV10 single point of a slab in our DFT code, 3 runs (60 to 132 atoms): 39 to 167 s each on 16 vCPUs (AMD EPYC, Intel Xeon)."]}